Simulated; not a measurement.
{"formula": "Ba3CeMnS6", "space_group": "R-3c", "property": "band gap", "method": {"name": "HSE06, without phonons or spin–orbit coupling", "program": "dft", "known_error": "In our tests on 44 magnetic insulators of 3d metals, HSE06 missed the measured gap, mostly an edge of absorption, by 0.7 eV on average, and was usually too wide."}, "notes": ["The least direct gap is taken within one spin.", "HSE06's band edges were sought on its k-mesh, at points where the ground state's bands lie at or near their edges, and where its own levels pointed to a narrower gap. So a place that symmetry doesn't fix is usually taken from those bands, and is only rough.", "HSE06 can hold up moments and open a false gap in a compound that is really a metal, as many with one d electron or a mixed valence are.", "Coordinates of k are in the reciprocal axes of the conventional cell.", "The remaining notes are on the crystal's structure and ground state.", "r²SCAN leaves the 4f electron of trivalent Ce at the Fermi level, which can make an insulator a metal. A partly filled 4f shell has several states in r²SCAN, and a calculation can end in one that is up to 0.1 eV per atom above the lowest.", "r²SCAN+rVV10 can choose the wrong magnetic order, or give one to a crystal that really has none."], "caution": "The crystal's structure or ground state is in some doubt; see the notes after the results.", "structure": {"cell": {"a": 12.027, "c": 13.704}, "sites": [["Ba", "18e", 0.3792, 0, 0.25], ["Ce", "6a", 0, 0, 0.25], ["Mn", "6b", 0, 0, 0], ["S", "36f", 0.0257, 0.1806, 0.3847]], "relaxed_in": "r²SCAN+rVV10", "starting_structure": "a guess, made by putting other elements into another crystal's structure, and relaxing or resizing it with learned potentials"}, "values": {"band_gap_eV": 1.1, "gap_type": "indirect, but nearly direct", "valence_top_at": "zone-boundary point k = (0.5, 0.5, 0)", "conduction_bottom_at": "near k = (0, 0, 1)", "least_direct_gap_eV": 1.11, "least_direct_gap_at": "zone-boundary point k = (0.5, 0.5, 0)"}, "ground_state": {"method": "r²SCAN+rVV10", "program": "dft", "energy_above_hull_meV_per_atom": 0, "band_gap_eV": 0.09, "magnetic_order": "ferromagnetic", "kind_of_order_is_decided_in_this_method": false}, "notes_on_the_results": {"notes": ["Both edges belong to the majority spin.", "The remaining notes are on the crystal's structure and ground state.", "The magnetic order is undecided, since the lowest states are too close to rank with confidence."]}, "run_times": {"this_property": ["HSE06 single point with band energies (22 atoms, 3×3×3 k-mesh, bands at 3 k-points, spin-polarised): 8.9 min on 16 vCPUs (Intel Xeon)."]}}